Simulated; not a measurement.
{"material": "R-3m Sr₂NI(10-11) on I-42d MgGeP₂(110)", "family": "junctions of semiconductors and insulators", "design": {"substrate": "MgGeP2", "film": "Sr2NI", "fit": 1}, "method": "One abrupt interface between two stoichiometric slabs in vacuum, at 0 K, with the film strained to the substrate. Indices are on the axes of each space group's standard setting. Each crystal was relaxed beforehand in r²SCAN+rVV10 in VASP. The learned potential PET-MAD ranked its faces and endings, and with D3 chose the arrangement, and but for magnetic metals and some other magnets set the film's thinning and inner displacements and each slab's far face, which DFT holds as they are. r²SCAN+rVV10 in our DFT code (PAW, 480 eV, dipole correction) relaxed up to 6 Å on each side of the interface, and the same atoms of each slab alone, for up to three pairs of endings. The values are those of the pair with the highest work of separation less the cost of its two cuts, which is the potential's less what the bare slabs gain in DFT. Band edges are those of the unstrained bulk crystals in HSE06, plus any spin–orbit shift from r²SCAN in VASP, lined up by the atoms' potentials in each slab's middle, and followed to the interface along any field there.", "check_against_measurements": {"summary": "The valence offsets were compared with published measurements on 103 pairs, whatever face was measured, and the conduction offsets on 40, many of them derived from measured gaps. They were 0.91 and 0.93 eV off (root mean square). Half of the valence offsets were within 0.38 eV, but 19 missed by over 1 eV, and the worst by 3.9 eV. Sorted afterwards, those with a face that is said to be made neutral by a partly filled plane, or with a warning of a field, did no better than predicting no change, and those with a gap of over 6 eV were about 1.2 eV off. The work and the dipole are unchecked. About a fifth of the library was added after this comparison: most of its magnets, ordered alloys and semimetals, every crystal of over 24 atoms, and those with Pr, Nd or a noble gas.", "properties": {"valence offset": {"bar": "missed, with a mean error in a change of 0.92 eV, against a bar of 0.35 and 1.76 for predicting no change", "least_change_taken_as_resolved": "0.95 eV"}, "conduction offset": {"bar": "missed, with a mean error in a change of 0.70 eV, against a bar of 0.35 and 1.42 for predicting no change", "least_change_taken_as_resolved": "0.95 eV"}}}, "known_limit": "Our DFT code often warns that a k-mesh, which is shifted off Γ, lacks the crystal's symmetry. For 107 bulk crystals with that warning, the HSE06 gaps were within 0.1 eV of VASP's. Its effect on the slabs is untested.", "warnings": ["Nothing tests how far the two crystals would react in time, or whether this interface could be grown. Other faces, endings or oxygen contents can give very different values."], "caution": "Some of these results are doubtful; see the notes after them.", "substrate": {"formula": "MgGeP2", "space_group": "I-42d", "lattice_lengths_A": [5.746, 5.746, 10.588], "face": "(110)", "cells_in_the_ending": 1, "outer_planes_before_relaxing": "MgGeP₂, MgGeP₂ at 2.2 Å", "on_the_relaxed_bare_face": "each element's outermost atom lies at a depth of 0.0 Å for P, 0.7 Å for Mg and 0.8 Å for Ge", "hse06_gap_eV": 2.09, "r2scan_rvv10_gap_without_spin_orbit_coupling_eV": 1.67, "spin_orbit_coupling_included": true, "bare_ionisation_energy_eV": 5.79, "bare_electron_affinity_eV": 3.71}, "film": {"formula": "Sr2NI", "space_group": "R-3m", "lattice_lengths_A": [4.003, 4.003, 23.135], "face": "(10-11)", "cells_in_the_ending": 2, "outer_planes_before_relaxing": "I, Sr₂ at 0.8 Å, N₂ at 1.7 Å, Sr₂ at 2.7 Å", "on_the_relaxed_bare_face": "each element's outermost atom lies at a depth of 0.0 Å for I, 1.7 Å for Sr and 2.7 Å for N", "note": "The lattice lengths are the unstrained crystal's, and the bare levels the strained film's.", "hse06_gap_eV": 2.8, "r2scan_rvv10_gap_without_spin_orbit_coupling_eV": 2.2, "spin_orbit_coupling_included": true, "bare_ionisation_energy_eV": 4.89, "bare_electron_affinity_eV": 2.09}, "fit": "4 cells of Sr₂NI(10-11) on 3 of MgGeP₂(110), with [1-210] along [1-10], in 129.1 Å² and 204 atoms; the film is strained by +1.8% and +1.5% in the plane and −0.7% along its normal", "values": {"valence_offset_eV": -0.03, "conduction_offset_eV": 0.69, "work_of_separation_J_per_m2": 0.62, "shortest_distance_across_A": 1.94, "interface_dipole_eV": -0.93, "alignment": "between types I and II, as the two valence edges are nearly level"}, "standard_errors": {}, "definitions": {"valence_offset_eV": "The film's valence edge less the substrate's.", "conduction_offset_eV": "The film's conduction edge less the substrate's.", "work_of_separation_J_per_m2": "The energy to part the interface into two relaxed slabs, with the film still strained.", "shortest_distance_across_A": "The shortest distance between an atom of the substrate and one of the film.", "interface_dipole_eV": "How far joining raises the film's levels against the substrate's, from where a common vacuum level puts them."}, "search": ["the learned potential PET-MAD, with D3's dispersion, relaxed 32 placings, and has a work of separation of 0.71 J/m² for this one", "MgGeP₂ ends, before relaxing and in one cell of its face, in MgGeP₂, MgGeP₂ at 2.2 Å", "Sr₂NI(10-11) is made neutral by a partly filled outer plane, and ends, before relaxing and in 2 cells of its face, in I, Sr₂ at 0.8 Å, N₂ at 1.7 Å, Sr₂ at 2.7 Å"], "other_endings": [], "bonding": "shortest distance across 1.94 Å (N–Ge, the film's atom first); contacts within 1.17 times their covalent radii and 0.7 Å of both atoms' shortest: N–Ge 0.8 per nm² at 1.94 Å, N–Mg 0.8 per nm² at 2.09 Å, I–Mg 1.5 per nm² at 2.68–2.94 Å, Sr–P 6.2 per nm² at 2.96–3.40 Å, Sr–Mg 0.8 per nm² at 3.36 Å, Sr–Ge 0.8 per nm² at 3.46 Å", "structure": {"cell_A": [[4.947, 6.446, 0.0], [-15.073, 6.446, 0.0], [0.0, 0.0, 53.76]], "symbols": "P Mg Ge P P Mg Ge P P Mg Ge P P Mg Ge P P Mg Ge P P Mg Ge P P Mg Ge P P Mg Ge P P Mg Ge P P Mg Ge P P Mg Ge P P Mg Ge P P Mg Ge P P Mg Ge P P Mg Ge P P Mg Ge P P Mg Ge P P Mg Ge P P Mg Ge P P Mg Ge P P Mg Ge P P Mg Ge P P Mg Ge P P Mg Ge P P Mg Ge P P Mg Ge P P Mg Ge P I Sr Sr N N Sr Sr I I Sr Sr N N Sr Sr I I Sr Sr N N Sr Sr I I Sr Sr N N Sr Sr I I Sr Sr N N Sr Sr I I Sr Sr N N Sr Sr I I Sr Sr N N Sr Sr I I Sr Sr N N Sr Sr I I Sr Sr N N Sr Sr I I Sr Sr N N Sr Sr I I Sr Sr N N Sr Sr I I Sr Sr N N Sr Sr I", "substrate_atoms": 108, "positions_from_the_learned_potential_A": [[-8.51, 3.84, 7.24], [-9.89, 12.67, 7.92], [-5.46, 9.53, 8.05], [-5.83, 7.29, 7.62], [-6.91, 10.55, 9.5], [-9.28, 9.67, 9.55], [-11.71, 6.43, 9.63], [-2.83, 7.17, 9.82], [-6.16, 7.14, 11.56], [-5.93, 9.67, 11.7], [-15.05, 6.44, 11.71], [-8.49, 4.12, 11.78], [-2.7, 7.35, 13.6], [-11.74, 6.45, 13.73], [-9.26, 9.67, 13.73], [-7.05, 10.38, 13.85], [-8.66, 3.93, 15.64], [-10.13, 12.89, 15.76], [-5.93, 9.67, 15.76], [-6.04, 7.35, 15.88], [-6.9, 10.57, 17.67], [-9.26, 9.67, 17.79], [-11.74, 6.45, 17.79], [-2.85, 7.15, 17.91], [-6.13, 7.04, 19.79], [-5.93, 9.6, 19.8], [0.02, 0.09, 19.81], [-8.52, 4.03, 19.98], [-2.52, 7.08, 21.88], [-11.75, 6.53, 21.96], [-9.17, 9.62, 21.81], [-6.99, 10.42, 22.03], [-3.62, 9.85, 23.81], [-8.23, 5.96, 23.42], [-5.76, 9.11, 23.42], [-6.1, 7.05, 24.08], [-10.23, 10.29, 7.24], [-1.49, 6.23, 7.92], [-12.13, 9.53, 8.05], [-12.5, 7.29, 7.62], [1.49, 4.1, 9.5], [-0.88, 3.23, 9.55], [1.64, 6.43, 9.63], [-9.5, 7.17, 9.82], [-12.83, 7.14, 11.56], [2.47, 3.22, 11.7], [-1.7, 6.44, 11.71], [-10.22, 10.56, 11.78], [-9.37, 7.35, 13.6], [1.61, 6.45, 13.73], [-0.86, 3.22, 13.73], [1.35, 3.93, 13.85], [-10.39, 10.38, 15.64], [-1.73, 6.45, 15.76], [-12.6, 9.67, 15.76], [-12.71, 7.35, 15.88], [1.5, 4.13, 17.67], [-0.86, 3.22, 17.79], [1.61, 6.45, 17.79], [-9.52, 7.15, 17.91], [-12.82, 7.19, 19.74], [-12.55, 9.73, 19.77], [-1.76, 6.4, 19.82], [-10.19, 10.63, 19.96], [-9.37, 7.3, 21.65], [1.48, 6.96, 21.91], [-0.79, 3.51, 22.05], [1.37, 4.37, 21.79], [-10.31, 10.32, 23.71], [4.88, 6.45, 23.36], [-12.45, 9.6, 23.18], [-12.94, 7.6, 24.0], [-1.84, 3.84, 7.24], [-8.16, 6.23, 7.92], [-3.73, 3.09, 8.05], [0.84, 7.29, 7.62], [-5.18, 4.1, 9.5], [-2.6, 9.67, 9.55], [-5.04, 6.43, 9.63], [-1.1, 0.72, 9.82], [0.51, 7.14, 11.56], [-4.21, 3.22, 11.7], [-8.38, 6.44, 11.71], [-1.82, 4.12, 11.78], [-0.98, 0.9, 13.6], [-5.06, 6.45, 13.73], [-2.59, 9.67, 13.73], [-5.32, 3.93, 13.85], [-1.99, 3.93, 15.64], [-8.4, 6.45, 15.76], [-4.2, 3.22, 15.76], [0.64, 7.35, 15.88], [-5.18, 4.13, 17.67], [-2.59, 9.67, 17.79], [-5.06, 6.45, 17.79], [-1.12, 0.71, 17.91], [0.42, 7.18, 19.64], [-4.24, 3.23, 19.84], [-8.38, 6.36, 19.78], [-1.87, 4.12, 20.04], [-1.09, 1.21, 21.57], [-4.91, 6.19, 21.93], [-2.57, 9.36, 21.78], [-5.35, 3.65, 22.13], [-1.12, 4.1, 24.35], [-0.41, 6.58, 24.88], [-3.42, 4.02, 25.03], [-4.41, 2.27, 23.57], [-5.3, 4.98, 46.52], [-8.17, 4.73, 44.86], [-5.81, 7.81, 44.88], [-5.42, 10.19, 43.81], [-7.91, 6.99, 43.77], [-7.92, 9.58, 43.1], [-10.38, 6.32, 43.02], [-6.26, 3.15, 42.55], [-3.78, 6.4, 42.56], [-4.73, 9.65, 41.52], [-7.2, 6.47, 41.48], [-7.19, 9.0, 40.59], [-9.67, 5.78, 40.58], [-9.59, 8.27, 39.7], [-7.11, 11.5, 39.7], [-2.99, 8.33, 38.94], [-5.46, 5.1, 38.94], [-6.4, 8.39, 38.19], [-8.87, 5.17, 38.19], [-8.82, 7.69, 37.24], [-6.35, 10.91, 37.24], [-11.24, 6.98, 36.3], [-8.76, 10.2, 36.3], [-4.64, 7.03, 35.54], [-7.12, 3.81, 35.54], [-8.05, 7.1, 34.78], [-5.58, 10.32, 34.78], [-10.47, 6.4, 33.84], [-8.0, 9.62, 33.84], [-2.88, 5.69, 32.89], [-5.35, 2.46, 32.89], [-6.29, 5.74, 32.13], [-3.82, 8.96, 32.13], [-9.7, 5.81, 31.37], [-7.23, 9.03, 31.37], [-7.12, 11.48, 30.62], [-9.6, 8.28, 30.58], [-4.42, 4.41, 29.4], [-1.99, 7.59, 29.4], [-7.79, 4.38, 28.6], [-5.32, 7.63, 28.39], [-6.47, 10.98, 28.12], [-8.74, 7.79, 28.17], [-3.64, 3.69, 26.92], [-1.21, 7.16, 26.72], [-6.13, 3.31, 25.89], [-3.55, 7.01, 25.57], [-9.79, 6.14, 25.6], [-10.37, 11.42, 46.52], [1.84, 4.73, 44.86], [-0.75, 1.37, 44.88], [-0.36, 3.75, 43.81], [2.1, 6.99, 43.77], [-2.86, 3.14, 43.1], [-0.37, 6.32, 43.02], [-11.33, 9.59, 42.55], [-13.79, 6.4, 42.56], [0.33, 3.2, 41.52], [2.81, 6.47, 41.48], [-2.13, 2.56, 40.59], [0.34, 5.78, 40.58], [0.42, 8.27, 39.7], [-2.05, 5.05, 39.7], [-13.0, 8.33, 38.94], [-10.53, 11.55, 38.94], [-1.34, 1.95, 38.19], [1.14, 5.17, 38.19], [1.19, 7.69, 37.24], [-1.28, 4.47, 37.24], [-1.23, 6.98, 36.3], [-3.7, 3.76, 36.3], [0.42, 0.59, 35.54], [2.89, 3.81, 35.54], [1.96, 7.1, 34.78], [-0.51, 3.88, 34.78], [-0.46, 6.4, 33.84], [-2.93, 3.17, 33.84], [-12.89, 5.69, 32.89], [-10.42, 8.91, 32.89], [3.72, 5.74, 32.13], [1.24, 2.52, 32.13], [0.31, 5.81, 31.37], [-2.17, 2.58, 31.37], [-2.12, 5.14, 30.37], [0.38, 8.33, 30.37], [-9.65, 10.82, 29.66], [-12.17, 7.59, 29.74], [1.98, 4.43, 28.64], [-0.51, 1.32, 28.63], [-1.28, 4.5, 27.54], [1.18, 7.74, 27.84], [-8.86, 10.13, 27.54], [-11.91, 6.93, 27.56], [-11.29, 8.97, 26.33], [-13.78, 5.9, 26.38], [2.63, 6.3, 25.27]], "relaxed_positions_A": [[-8.51, 3.84, 7.24], [-9.89, 12.67, 7.92], [-5.46, 9.53, 8.05], [-5.83, 7.29, 7.62], [-6.91, 10.55, 9.5], [-9.28, 9.67, 9.55], [-11.71, 6.43, 9.63], [-2.83, 7.17, 9.82], [-6.16, 7.14, 11.56], [-5.93, 9.67, 11.7], [-15.05, 6.44, 11.71], [-8.49, 4.12, 11.78], [-2.7, 7.35, 13.6], [-11.74, 6.45, 13.73], [-9.26, 9.67, 13.73], [-7.05, 10.38, 13.85], [-8.66, 3.93, 15.64], [-10.13, 12.89, 15.76], [-5.93, 9.67, 15.76], [-6.04, 7.35, 15.88], [-6.9, 10.57, 17.67], [-9.26, 9.67, 17.79], [-11.74, 6.45, 17.79], [-2.85, 7.15, 17.91], [-6.13, 7.03, 19.79], [-5.92, 9.58, 19.79], [0.01, 0.08, 19.82], [-8.52, 4.02, 19.97], [-2.55, 7.08, 21.87], [-11.74, 6.51, 21.94], [-9.17, 9.6, 21.8], [-6.98, 10.39, 21.99], [-3.61, 9.87, 23.83], [-8.21, 5.97, 23.43], [-5.77, 9.14, 23.48], [-6.08, 7.05, 24.12], [-10.23, 10.29, 7.24], [-1.49, 6.23, 7.92], [-12.13, 9.53, 8.05], [-12.5, 7.29, 7.62], [1.49, 4.1, 9.5], [-0.88, 3.23, 9.55], [1.64, 6.43, 9.63], [-9.5, 7.17, 9.82], [-12.83, 7.14, 11.56], [2.47, 3.22, 11.7], [-1.7, 6.44, 11.71], [-10.22, 10.56, 11.78], [-9.37, 7.35, 13.6], [1.61, 6.45, 13.73], [-0.86, 3.22, 13.73], [1.35, 3.93, 13.85], [-10.39, 10.38, 15.64], [-1.73, 6.45, 15.76], [-12.6, 9.67, 15.76], [-12.71, 7.35, 15.88], [1.5, 4.13, 17.67], [-0.86, 3.22, 17.79], [1.61, 6.45, 17.79], [-9.52, 7.15, 17.91], [-12.83, 7.18, 19.73], [-12.55, 9.73, 19.78], [-1.76, 6.4, 19.82], [-10.18, 10.62, 19.95], [-9.36, 7.28, 21.65], [1.47, 6.95, 21.91], [-0.78, 3.49, 22.06], [1.37, 4.36, 21.8], [-10.29, 10.31, 23.69], [4.89, 6.43, 23.37], [-12.45, 9.57, 23.17], [-12.88, 7.56, 23.98], [-1.84, 3.84, 7.24], [-8.16, 6.23, 7.92], [-3.73, 3.09, 8.05], [0.84, 7.29, 7.62], [-5.18, 4.1, 9.5], [-2.6, 9.67, 9.55], [-5.04, 6.43, 9.63], [-1.1, 0.72, 9.82], [0.51, 7.14, 11.56], [-4.21, 3.22, 11.7], [-8.38, 6.44, 11.71], [-1.82, 4.12, 11.78], [-0.98, 0.9, 13.6], [-5.06, 6.45, 13.73], [-2.59, 9.67, 13.73], [-5.32, 3.93, 13.85], [-1.99, 3.93, 15.64], [-8.4, 6.45, 15.76], [-4.2, 3.22, 15.76], [0.64, 7.35, 15.88], [-5.18, 4.13, 17.67], [-2.59, 9.67, 17.79], [-5.06, 6.45, 17.79], [-1.12, 0.71, 17.91], [0.42, 7.18, 19.64], [-4.24, 3.24, 19.84], [-8.37, 6.36, 19.78], [-1.85, 4.11, 20.05], [-1.08, 1.18, 21.57], [-4.93, 6.19, 21.97], [-2.58, 9.36, 21.8], [-5.35, 3.64, 22.13], [-1.06, 4.08, 24.36], [-0.4, 6.59, 24.9], [-3.37, 4.04, 25.06], [-4.38, 2.26, 23.56], [-5.31, 5.0, 46.54], [-8.17, 4.76, 44.89], [-5.82, 7.84, 44.91], [-5.42, 10.22, 43.84], [-7.91, 7.02, 43.79], [-7.92, 9.61, 43.13], [-10.39, 6.34, 43.05], [-6.27, 3.18, 42.58], [-3.78, 6.42, 42.59], [-4.73, 9.68, 41.55], [-7.2, 6.49, 41.51], [-7.19, 9.03, 40.61], [-9.67, 5.81, 40.61], [-9.59, 8.3, 39.73], [-7.11, 11.52, 39.73], [-2.99, 8.36, 38.97], [-5.47, 5.13, 38.97], [-6.4, 8.42, 38.21], [-8.87, 5.2, 38.21], [-8.82, 7.72, 37.27], [-6.35, 10.94, 37.27], [-11.24, 7.01, 36.32], [-8.77, 10.23, 36.32], [-4.65, 7.06, 35.56], [-7.12, 3.84, 35.56], [-8.05, 7.13, 34.81], [-5.58, 10.35, 34.81], [-10.47, 6.42, 33.86], [-8.0, 9.65, 33.86], [-2.88, 5.72, 32.92], [-5.36, 2.49, 32.92], [-6.3, 5.77, 32.16], [-3.82, 8.99, 32.16], [-9.7, 5.84, 31.4], [-7.23, 9.06, 31.4], [-7.14, 11.51, 30.63], [-9.6, 8.3, 30.59], [-4.42, 4.44, 29.43], [-1.98, 7.63, 29.44], [-7.81, 4.39, 28.59], [-5.34, 7.66, 28.43], [-6.5, 11.02, 28.12], [-8.74, 7.82, 28.22], [-3.62, 3.76, 26.96], [-1.19, 7.22, 26.73], [-6.1, 3.32, 25.92], [-3.56, 7.02, 25.67], [-9.73, 6.19, 25.63], [-10.37, 11.45, 46.54], [1.84, 4.76, 44.89], [-0.75, 1.39, 44.91], [-0.36, 3.77, 43.84], [2.1, 7.02, 43.79], [-2.86, 3.16, 43.13], [-0.38, 6.34, 43.05], [-11.33, 9.62, 42.58], [-13.79, 6.42, 42.59], [0.33, 3.23, 41.55], [2.81, 6.49, 41.51], [-2.13, 2.58, 40.61], [0.34, 5.81, 40.61], [0.42, 8.3, 39.73], [-2.05, 5.08, 39.73], [-13.0, 8.36, 38.97], [-10.53, 11.58, 38.97], [-1.34, 1.98, 38.21], [1.14, 5.2, 38.21], [1.19, 7.72, 37.27], [-1.29, 4.49, 37.27], [-1.23, 7.01, 36.32], [-3.7, 3.79, 36.32], [0.42, 0.62, 35.56], [2.89, 3.84, 35.56], [1.96, 7.13, 34.81], [-0.52, 3.91, 34.81], [-0.46, 6.42, 33.86], [-2.94, 3.2, 33.86], [-12.89, 5.72, 32.92], [-10.42, 8.94, 32.92], [3.71, 5.77, 32.16], [1.24, 2.55, 32.16], [0.31, 5.84, 31.4], [-2.17, 2.61, 31.4], [-2.11, 5.17, 30.38], [0.37, 8.36, 30.39], [-9.66, 10.84, 29.7], [-12.17, 7.62, 29.77], [1.98, 4.46, 28.66], [-0.5, 1.34, 28.66], [-1.28, 4.53, 27.66], [1.19, 7.77, 27.87], [-8.91, 10.16, 27.56], [-11.95, 6.97, 27.58], [-11.25, 9.01, 26.37], [-13.83, 5.95, 26.43], [2.67, 6.28, 25.29]], "largest_force_eV_per_A": 0.042}, "notes_on_the_results": {"warnings": ["Sr₂NI's bare levels, and so the dipole, are those of its partly filled plane, and may be far from a real surface's. So may the line-up, where the crystals hardly bond.", "The joined cell has rearranged, moving an atom of Mg in MgGeP₂ by 1.7 Å and an atom of I in Sr₂NI by 2.6 Å, and another search could end elsewhere.", "The crystals have begun to react or mix, and the values include that. These atoms have lost at least half of their shortest bonds to their own crystal, and are bonded to the other: 1 Sr of Sr₂NI (from N to P)."]}, "run_times": ["structure search with the learned potential PET-MAD and D3 (204 atoms): 363 s on 16 vCPUs (Intel Xeon).", "r²SCAN+rVV10 potentials and edges of a bulk crystal in our DFT code, 2 runs (4 to 8 atoms): 5 s each on 16 vCPUs (AMD EPYC).", "HSE06 band edges of a bulk crystal in our DFT code, 2 runs (4 to 8 atoms): 7 to 10 s each on 16 vCPUs (AMD EPYC).", "r²SCAN+rVV10 relaxation of a slab in our DFT code, 3 runs (96 to 204 atoms): 101 to 761 s each on 16 vCPUs (AMD EPYC).", "r²SCAN+rVV10 single point of a slab in our DFT code, 3 runs (96 to 204 atoms): 63 to 492 s each on 16 vCPUs (AMD EPYC)."]}